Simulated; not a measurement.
{"series": "Adsorption of Ta(NtBu)(NEt2)3 on β-Ga₂O₃(010)", "what_changes": "how the surface is ended", "about": "These values are gathered from the members' own records, and the series may have further members that aren't given here. A pair of members is compared in the methods that have both. The methods disagree on it if two put it in opposite orders, each by more than any stated margin, and it's otherwise too close to tell if one is within that margin. Signs are counted likewise. A percentage is null where the mean size is within the margin. Agreement between methods doesn't show that they're right.", "quantities": [{"quantity": "adsorption energy, in eV", "methods_and_checks": ["Plane-wave PAW DFT, with one adsorbate in a periodic slab's cell. A learned potential proposed the poses, r²SCAN+rVV10 relaxed the best, and the other functionals took its lowest structure, which they relaxed again on metals and left as it was elsewhere, so another form may be lower in them. Each value is for the lowest structure found in which the adsorbate stays whole, counted from the clean slab and the free adsorbate, and is negative for binding. A member that reacted in every start, or in effect in its lowest structure, is missing. Reactions weren't searched for and no barrier was calculated, so a member with no remark on a lower product may be only metastable too. Members can also differ in their cell, as each one's coverage shows, and unlike surfaces in their slab's thickness and in how fully they're ended."], "members": [{"member": "bare β-Ga₂O₃(010)", "note": "0.5 per nm²; Ta bonded to the surface's O at 2.27 Å; counted from a metastable form of the clean slab; its class is unchecked against measurements", "r²SCAN+rVV10": -4.09, "rev-vdW-DF2": -3.23, "RPBE-D3": -3.01, "HSE06-D3": -4.03, "ωB97M-V": -4.21}, {"member": "fluorinated β-Ga₂O₃(010), with 2.9 terminal F and 8.7 bridging F per nm²", "note": "0.5 per nm²; Ta bonded to the surface's F at 2.19 Å; counted from a metastable form of the clean slab; its class is unchecked against measurements", "r²SCAN+rVV10": -3.23, "rev-vdW-DF2": -2.55, "RPBE-D3": -2.3, "HSE06-D3": -2.93, "ωB97M-V": -3.31}, {"member": "hydroxylated β-Ga₂O₃(010), with 5.8 terminal OH and 5.8 bridging OH per nm²", "note": "0.5 per nm²; Ta bonded to the surface's O at 2.44 Å, hydrogen-bonded; counted from a metastable form of the clean slab; the search also met a lower product of a reaction, at -2.12 eV in r²SCAN+rVV10; its class is unchecked against measurements", "r²SCAN+rVV10": -1.45, "rev-vdW-DF2": -0.98, "RPBE-D3": -1.09, "HSE06-D3": -1.3, "ωB97M-V": -1.47}], "agreement": {"margin": 0.05, "all methods": {"on_each_member's_sign": {"agree": 3, "disagree": 0}, "on_each_pair's_order": {"agree": 3, "disagree": 0}}, "rev-vdW-DF2 against r²SCAN+rVV10": {"on_each_member's_sign": {"agree": 3, "disagree": 0}, "on_each_pair's_order": {"agree": 3, "disagree": 0}, "mean_difference": 0.67, "mean_absolute_difference_as_percent_of_the_mean_size": 22.9, "mean_absolute_difference_in_changes_between_members_as_percent_of_their_mean_size": 14.8}, "RPBE-D3 against r²SCAN+rVV10": {"on_each_member's_sign": {"agree": 3, "disagree": 0}, "on_each_pair's_order": {"agree": 3, "disagree": 0}, "mean_difference": 0.79, "mean_absolute_difference_as_percent_of_the_mean_size": 27.0, "mean_absolute_difference_in_changes_between_members_as_percent_of_their_mean_size": 27.3}, "HSE06-D3 against r²SCAN+rVV10": {"on_each_member's_sign": {"agree": 3, "disagree": 0}, "on_each_pair's_order": {"agree": 3, "disagree": 0}, "mean_difference": 0.17, "mean_absolute_difference_as_percent_of_the_mean_size": 5.8, "mean_absolute_difference_in_changes_between_members_as_percent_of_their_mean_size": 9.1}, "ωB97M-V against r²SCAN+rVV10": {"on_each_member's_sign": {"agree": 3, "disagree": 0}, "on_each_pair's_order": {"agree": 3, "disagree": 0}, "mean_difference": -0.0733, "mean_absolute_difference_as_percent_of_the_mean_size": 2.5, "mean_absolute_difference_in_changes_between_members_as_percent_of_their_mean_size": 3.8}}}]}